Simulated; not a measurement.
{"series": "Adsorption of NHx on amorphous Si₃N₄ with 4.3 F and 4.3 NH per nm²", "what_changes": "the number of H", "about": "These values are gathered from the members' own records, and the series may have further members that aren't given here. A pair of members is compared in the methods that have both. The methods disagree on it if two put it in opposite orders, each by more than any stated margin, and it's otherwise too close to tell if one is within that margin. Signs are counted likewise. A percentage is null where the mean size is within the margin. Agreement between methods doesn't show that they're right.", "quantities": [{"quantity": "adsorption energy, in eV", "methods_and_checks": ["Plane-wave PAW DFT, with one adsorbate in a periodic slab's cell. A learned potential proposed the poses, r²SCAN+rVV10 relaxed the best, and the other functionals took its lowest structure, which they relaxed again on metals and left as it was elsewhere, so another form may be lower in them. Each value is for the lowest structure found in which the adsorbate stays whole, counted from the clean slab and the free adsorbate, and is negative for binding. A member that reacted in every start, or in effect in its lowest structure, is missing. Reactions weren't searched for and no barrier was calculated, so a member with no remark on a lower product may be only metastable too. Members can also differ in their cell, as each one's coverage shows, and unlike surfaces in their slab's thickness and in how fully they're ended."], "members": [{"member": "N", "note": "0.9 per nm²; N bonded to the surface's Si at 1.70 Å, with 2 Si–N bonds of the slab opened, reaching below the outermost atoms; counted from a metastable form of the clean slab; its class is unchecked against measurements", "r²SCAN+rVV10": -2.86, "rev-vdW-DF2": -3.21, "RPBE-D3": -2.94, "HSE06-D3": -2.94, "ωB97M-V": -2.7}, {"member": "NH2", "note": "0.9 per nm²; N bonded to the surface's Si at 1.71 Å, with 1 Si–N bond of the slab opened, reaching below the outermost atoms; counted from a metastable form of the clean slab; its class is unchecked against measurements", "r²SCAN+rVV10": -1.77, "rev-vdW-DF2": -1.84, "RPBE-D3": -1.72, "HSE06-D3": -1.5, "ωB97M-V": -1.52}, {"member": "NH3", "note": "0.9 per nm²; N bonded to the surface's Si at 2.01 Å, hydrogen-bonded; counted from a metastable form of the clean slab; its class is unchecked against measurements", "r²SCAN+rVV10": -0.81, "rev-vdW-DF2": -0.75, "RPBE-D3": -0.71, "HSE06-D3": -0.79, "ωB97M-V": -0.75}], "agreement": {"margin": 0.05, "all methods": {"on_each_member's_sign": {"agree": 3, "disagree": 0}, "on_each_pair's_order": {"agree": 3, "disagree": 0}}, "rev-vdW-DF2 against r²SCAN+rVV10": {"on_each_member's_sign": {"agree": 3, "disagree": 0}, "on_each_pair's_order": {"agree": 3, "disagree": 0}, "mean_difference": -0.12, "mean_absolute_difference_as_percent_of_the_mean_size": 8.8, "mean_absolute_difference_in_changes_between_members_as_percent_of_their_mean_size": 20.0}, "RPBE-D3 against r²SCAN+rVV10": {"on_each_member's_sign": {"agree": 3, "disagree": 0}, "on_each_pair's_order": {"agree": 3, "disagree": 0}, "mean_difference": 0.0233, "mean_absolute_difference_as_percent_of_the_mean_size": 4.2, "mean_absolute_difference_in_changes_between_members_as_percent_of_their_mean_size": 8.8}, "HSE06-D3 against r²SCAN+rVV10": {"on_each_member's_sign": {"agree": 3, "disagree": 0}, "on_each_pair's_order": {"agree": 3, "disagree": 0}, "mean_difference": 0.07, "mean_absolute_difference_as_percent_of_the_mean_size": 6.8, "mean_absolute_difference_in_changes_between_members_as_percent_of_their_mean_size": 17.1}, "ωB97M-V against r²SCAN+rVV10": {"on_each_member's_sign": {"agree": 3, "disagree": 0}, "on_each_pair's_order": {"agree": 3, "disagree": 0}, "mean_difference": 0.157, "mean_absolute_difference_as_percent_of_the_mean_size": 8.6, "mean_absolute_difference_in_changes_between_members_as_percent_of_their_mean_size": 9.3}}}]}